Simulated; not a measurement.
{"formula": "Fr4Ag6S5", "space_group": "P31m", "property": "orbital make-up of the electronic states", "method": {"name": "r²SCAN+rVV10, with Löwdin's projections of the states", "program": "our DFT code", "known_error": "In our tests on 61 crystals, our DFT code and VASP agreed within 0.05 eV on a centre and 1 point on a share nine times in ten, but another choice of orbitals often changes a share by 10 to 60% of itself, and typically moves a centre by 0.1 eV, or by 0.3 for an early metal's d and 0.7 for a metal's p."}, "notes": ["Our DFT code projects the states on free atoms' orbitals, made orthogonal by Löwdin's method, and our own script averages over energy, so counts and shares are approximate.", "A shell's centre is the mean energy of the middle 80% of its filled states, over all its element's atoms, and its marks are the means around their 10% and 90% points. Its count includes its share of the bonds, so a formally empty shell has one too.", "Energies are from the valence-band top, and states are counted down to −12 eV, or −17 for S 3p. A shell may have gaps between its marks, so its centre is a mean and needn't be a level. Weight in a distant band can pull a mark far out, and the centre too.", "The shares of the highest filled and the lowest empty state are means over any states that are degenerate with them. Those within 0.3 eV can differ, since a flatter band nearby can outweigh that state.", "The values leave out spin–orbit coupling.", "The remaining notes are on the crystal's structure and ground state.", "Nearly all the compounds of Fr from which the hull is built are copies of like elements' compounds, so a missing competing phase is likelier than usual.", "r²SCAN+rVV10 puts Cu's and Ag's filled d levels too high, so such a compound's gap is typically 0.6 to 1.1 eV too narrow, and can close."], "caution": "Some of these results are doubtful; see the notes after them.", "structure": {"cell": {"a": 10.019, "c": 5.821}, "sites": [["Fr", "1a", 0, 0, 0], ["Fr", "3c", 0.3807, 0, 0.3756], ["Ag", "6d", 0.1693, 0.6986, 0.8432], ["S", "2b", "1/3", "2/3", 0.1016], ["S", "3c", 0.7291, 0, 0.5966]], "relaxed_in": "r²SCAN+rVV10", "starting_structure": "a guess, made by putting other elements into another crystal's structure, with its cell estimated from like compounds, by learned potentials and a fit to DFT's volumes"}, "values": {"filled_shells": {"Ag 4d": {"electrons_per_atom": 9.8, "centre_eV": -3.46, "lower_mark_eV": -4.6, "upper_mark_eV": -2.1}, "S 3p": {"electrons_per_atom": 5.0, "centre_eV": -1.76, "lower_mark_eV": -4.9, "upper_mark_eV": -0.2}}, "shares_within_0.3_eV_of_the_valence_band_top_percent": {"S 3p": 73, "Ag 4d": 19, "the rest": 8}, "shares_within_0.3_eV_of_the_conduction_band_bottom_percent": {"S 3p": 12, "Ag 4d": 4, "the rest": 84}, "shares_of_the_highest_filled_state_percent": {"S 3p": 66, "Ag 4d": 23, "the rest": 11}, "shares_of_the_lowest_empty_state_percent": {"S 3p": 9, "Ag 4d": 1, "the rest": 90}}, "ground_state": {"method": "r²SCAN+rVV10", "program": "our DFT code", "energy_above_hull_meV_per_atom": 15, "magnetic_order": "none"}, "notes_on_the_results": {"notes": ["The rest of the states lies in shells that aren't named, such as most elements' outer s, or in no orbital, as between the atoms. At the conduction-band bottom it is so large that the named shells are a poor description. Most metals' empty p shells aren't projected on, so their neighbours' counts and shares take in part of that weight."]}, "run_times": {"this_property": ["Our DFT code, r²SCAN+rVV10 single point with density of states (15 atoms, 45 k-points, 490-point k-mesh for the density of states): 2.4 min on 16 vCPUs (Intel Xeon)."]}}